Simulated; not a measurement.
{"property": "structure and energy of a dislocation's core", "host": "ZnTe", "host_structure": "zinc-blende", "dislocation": "90° Shockley partial", "burgers_vector": "1/6⟨112⟩, 2.50 Å long", "line": "⟨110⟩", "glide_plane": "{111}", "form": "glide set, unreconstructed", "series": "The 90° Shockley partial by host and by form, and the dislocations of ZnTe.", "cell": "A periodic cell of 288 atoms, 8.6 Å long along the line, has two straight dislocations of opposite sign, joined by a ribbon of intrinsic stacking fault. Each lies 20 Å from the nearest other, and the cell was strained to cancel its mean stress, except along the line. The two cores are chemically unlike, and can carry opposite charges, which shifts each one's electrostatic potential.", "method": "Plane-wave PAW DFT, at 0 K, with no vibrations or spin–orbit coupling. Every run has a cutoff of 330 eV (the middle of its fade, and below the program's default for many elements), with the DFT code's larger frozen core for Te, and Gaussian smearing of 0.01 eV. r²SCAN relaxed the structures, at its own lattice. The values in HSE06 and a dielectric-dependent r²SCAN hybrid (12.7% exact exchange, which is 1/ε∞ in r²SCAN) are single points on those. Each supercell's energy follows the DFT code's search for lower electronic states, magnetic ones included. Forces are under 0.005 eV/Å on a 1×1×2 k-mesh that is shifted by a quarter step. The final energies and bands are on Γ-centred meshes, of 1×1×6 in r²SCAN, and 1×1×4 in HSE06 and the dielectric-dependent r²SCAN hybrid.", "search": "Classical potentials, fitted to other crystals of this sort or to this one, relaxed 708 starts from elasticity, some after heating. DFT relaxed 3 of their low or well-known forms. The learned potential PET-MAD then relaxed 320 random leaps from the lowest, and DFT relaxed 2 of its other forms. Only neutral, stoichiometric cells of this period were tried.", "definition": "Energies are for each Å of one dislocation, as the mean of the two. The excess is over the same atoms in the perfect crystal, and depends on this cell. The core's energy is that less the array's anisotropic elastic energy and the fault's, such that a lone dipole of width d along x has 2 E_core + 2 K ln(d/b) + γd. So it depends on the choice of b as the core's radius. The excess volume is the cell's over the crystal's for the same atoms, at the crystal's length along the line. Forms are compared by the core's energy, with r²SCAN's elastic and fault energies in every method.", "known_errors": "This kind of calculation missed its check against measurements. Only 4 of 11 HSE06 level depths were within a factor of 1.5 (median error 61%), and those of partials in CdTe, ZnSe and GaN, which charge each other in these cells, were 680–850% too deep. r²SCAN matched 9 of 11 imaged forms, no better than guessing, missing AlN's edge and GaN's mixed core. Two spacings in CdTe were 1% and 11% too wide. Energies and bond lengths are unchecked. For the lowest forms of 12 partials and Lomer dislocations, a cell with 1.8 times the atoms changed the core's energy by 0.005 eV/Å (2%) on average, and the array's HSE06 gap by 0.05 eV (5%). Split and metallic cores can change several times as much. In 19 random cases, twice as many leaps from another seed found a lower form twice, by up to 0.015 eV/Å (4%), and once missed the first search's, by 0.07 eV/Å (12%). In 58 tests of r²SCAN, PBEsol and RPBE on small cells, these settings gave forces within 0.5% of those at 600 eV with the default cores.", "excess_energy_eV_per_ang": {"r²SCAN": 0.443, "HSE06": 0.443, "dielectric-dependent r²SCAN hybrid": 0.456}, "in_r²SCAN": {"core_energy_eV_per_ang": 0.204, "elastic_energy_eV_per_ang": 0.223, "prefactor_K_eV_per_ang": 0.11, "fault_energy_mJ_per_m2": 22, "excess_volume_ang3_per_ang": 1.9, "crystal": {"lattice_ang": {"a": 6.115}, "stiffness_GPa": {"C11": 72, "C12": 39, "C44": 34}}}, "forms": {"energy_over_r²SCAN's_lowest_form_eV_per_ang": {"Te core: glide set, unreconstructed; Zn core: another bonding, which relaxed from the start 'glide set, with the single-period reconstruction'": {"r²SCAN": 0.0, "HSE06": 0.0, "dielectric-dependent r²SCAN hybrid": 0.0}, "Te core: glide set, unreconstructed; Zn core: another bonding, which relaxed from the start 'glide set, with the double-period reconstruction', split or spread over 7 Å": {"r²SCAN": 0.003, "HSE06": 0.001, "dielectric-dependent r²SCAN hybrid": 0.0}, "glide set, unreconstructed": {"r²SCAN": 0.009, "HSE06": -0.006, "dielectric-dependent r²SCAN hybrid": 0.0}}, "agreement": "Another form is lower, by over 0.005 eV/Å, in HSE06.", "caution": "Some of these results are doubtful; see the notes after them.", "notes_on_the_results": {"caution": ["The forms' two cores ended from 20 to 23 Å apart along x. The elastic term makes up for that only roughly: one 60° core of Si differed by 0.06 eV/Å (18%) between 17 and 21 Å."]}}, "Kohn_Sham_levels": {"about": "In eV above the perfect crystal's valence edge, as the potential at the atoms farthest from the cores places it, and at the mesh's k-points. They include the shifts from the array's strain and its fault. Where has_gap is false, bands overlap or are partly filled. bands has up to four filled and four empty ones that reach into the gap (in a magnetic cell each is one spin's), each as its lowest and highest level, its filling, and at its end nearest mid-gap its shares within 2.3 bonds of the Te core and the Zn core (where an even spread gives 0.11).", "r²SCAN": {"crystal's_gap": 1.8, "highest_filled_level": 1.13, "lowest_empty_level": 1.54, "has_gap": true}, "HSE06": {"crystal's_gap": 2.24, "highest_filled_level": 1.25, "lowest_empty_level": 1.96, "has_gap": true, "bands": [[0.25, 0.34, 1.0, 0.76, 0.0], [0.25, 0.42, 1.0, 0.71, 0.0], [0.59, 1.01, 1.0, 0.95, 0.0], [1.01, 1.25, 1.0, 0.91, 0.0], [1.96, 2.27, 0.0, 0.02, 0.55], [1.99, 2.28, 0.0, 0.01, 0.79], [2.09, 2.62, 0.0, 0.0, 0.76], [2.13, 2.63, 0.0, 0.0, 0.79]]}, "dielectric-dependent r²SCAN hybrid": {"crystal's_gap": 2.5, "highest_filled_level": 1.25, "lowest_empty_level": 2.18, "has_gap": true}}, "structure_in_r²SCAN": {"about": "z is along the line, and y normal to {111}. The atoms nearest to a core are given as element, x, y and z in Å from its middle, and Löwdin charge in e (less the cell's mean). Atoms count as bonded within 1.2 times the crystal's bond, and like ones that share no unlike neighbour within 1.22 times their covalent radii's sum and 1.4 bonds (1.5 if both lack a neighbour). A core is named after the element of most of its oddly bonded atoms.", "cell_ang": [[21.18, -21.29, 0.0], [23.72, 21.29, 0.0], [0.0, 0.0, 8.65]], "Te core": {"period_ang": 4.32, "in_8.65_ang_of_line": {"rings_of_3_4_5_or_7_atoms": {}, "atoms_without_their_four_usual_neighbours": {"Te bonded to 3 Zn": 4}}, "shortest_and_longest_bonds_ang": {"Zn–Te": [2.56, 2.8]}, "least_and_greatest_bond_angle_deg": [97, 121], "least_and_greatest_Voronoi_volume_percent_over_the_crystal's": [-3.6, 7.8], "atoms": ["Te -1.24 -0.28 6.49 -1.00", "Te -1.24 -0.28 2.16 -1.00", "Te 1.83 -0.28 8.65 -1.01", "Te 1.83 -0.28 4.32 -1.01", "Zn -2.38 0.49 4.32 1.03", "Zn -2.38 0.49 8.65 1.03", "Zn 2.97 0.49 2.16 1.04", "Zn 2.97 0.49 6.49 1.04", "Zn -1.53 -2.83 2.16 1.05", "Zn -1.53 -2.83 6.49 1.05", "Zn 2.08 -2.83 8.65 1.05", "Zn 2.08 -2.83 4.32 1.05", "Te -1.72 3.21 8.65 -1.03", "Te -1.72 3.21 4.32 -1.03", "Te -0.38 -3.82 8.65 -1.06", "Te -0.38 -3.82 4.32 -1.06", "Te 2.29 3.20 6.49 -1.03", "Te 2.29 3.20 2.16 -1.03", "Zn 0.92 3.95 8.65 1.03", "Zn 0.92 3.95 4.32 1.03", "Te -4.98 -0.21 4.32 -1.03", "Te -4.98 -0.21 8.65 -1.03", "Te 3.27 -3.81 2.16 -1.05", "Te 3.27 -3.81 6.49 -1.05"]}, "Zn core": {"period_ang": 4.32, "in_8.65_ang_of_line": {"rings_of_3_4_5_or_7_atoms": {}, "atoms_without_their_four_usual_neighbours": {"Zn bonded to 3 Te": 4}}, "shortest_and_longest_bonds_ang": {"Zn–Te": [2.53, 2.82]}, "least_and_greatest_bond_angle_deg": [89, 121], "least_and_greatest_Voronoi_volume_percent_over_the_crystal's": [-4.2, 13.2], "atoms": ["Zn 1.77 0.20 2.16 1.01", "Zn 1.77 0.20 6.49 1.01", "Zn -1.98 0.25 4.32 1.01", "Zn -1.98 0.25 8.65 1.01", "Te 2.28 -1.09 4.32 -1.05", "Te 2.28 -1.09 8.65 -1.05", "Te -2.41 -1.06 2.16 -1.05", "Te -2.41 -1.06 6.49 -1.05", "Te 1.70 2.73 2.16 -1.04", "Te 1.70 2.73 6.48 -1.04", "Te -1.92 2.78 4.32 -1.04", "Te -1.92 2.78 8.65 -1.04", "Zn 0.54 3.66 8.65 1.06", "Zn 0.54 3.66 4.32 1.06", "Zn 1.88 -3.82 8.65 1.04", "Zn 1.88 -3.82 4.32 1.04", "Zn -2.08 -3.83 6.49 1.04", "Zn -2.08 -3.83 2.16 1.04", "Te -0.70 -4.54 4.32 -1.03", "Te -0.70 -4.54 8.65 -1.03", "Zn -3.19 3.64 6.49 1.06", "Zn -3.19 3.64 2.16 1.06", "Zn 4.93 -0.14 4.32 1.03", "Zn 4.93 -0.14 8.65 1.03"]}}, "run_times": ["r²SCAN relaxations of a clean dipole's atoms and cell, in the DFT code, 2 runs (288 atoms): 51 to 58 s each on one H200.", "r²SCAN single point of a clean dipole, with a search for lower electronic states, in the DFT code (288 atoms): 33 s on one H200.", "HSE06 single point of a clean dipole, with a search for lower electronic states, in the DFT code (288 atoms): 56 s on one H100.", "dielectric-dependent r²SCAN hybrid single point of a clean dipole, with a search for lower electronic states, in the DFT code (288 atoms): 73 s on one H200.", "r²SCAN relaxations of the stacking fault alone, in the DFT code (12 atoms): 90 s on 8 vCPUs (AMD EPYC).", "a search for other forms of the cores, with the learned potential PET-MAD, 2 runs (288 atoms): 410 to 431 s each on 16 vCPUs (AMD EPYC).", "r²SCAN single point of the perfect supercell, with a search for lower electronic states, in the DFT code (288 atoms): 27 s on one H200.", "HSE06 single point of the perfect supercell, with a search for lower electronic states, in the DFT code (288 atoms): 41 s on one H200.", "dielectric-dependent r²SCAN hybrid single point of the perfect supercell, with a search for lower electronic states, in the DFT code (288 atoms): 61 s on one H200.", "r²SCAN relaxations of a clean dipole's atoms and cell, in the DFT code (288 atoms): 48 s on one H100."]}